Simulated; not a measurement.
{"film": "amorphous InGaZnO₄ of low density (4.75 g/cm³)", "defect": "one F in place of an O", "series": "F atoms in place of O in amorphous InGaZnO₄ of low density (4.75 g/cm³), from site to site", "method": "Plane-wave PAW DFT in our DFT code, at the one k-point (¼, ¼, ¼) and at the film's own fixed lattice. r²SCAN found the structures, with the middle of a smooth cutoff at 330 eV in the searches and then at 540 eV. HSE06, DD-PBE0 and HISS are single points at those structures, at 510 eV. DD-PBE0 has 1/ε∞ = 0.337 of exact exchange, by the film's calculated ε∞, and HISS is a double range-separated hybrid. An even number of electrons was relaxed without spin, and then tested for a lower magnetic state in r²SCAN, but not in the hybrids. \"HSE06, relaxed\" is no single point, but has each structure converged again in HSE06. At each charge DFT relaxed starting structures about the site. Where a first round of those gave a form of the wanted sort, with an even number of electrons, a learned potential proposed more. The lowest form of that sort was taken, which needn't be the lowest in the cell. Where hops were searched, it then settled, step by step, into any lower minimum that it reaches with its charge kept, either over less than 0.2 eV or, if that minimum is no hop away, by a way no higher than its lowest hop. The film wasn't annealed about it. At +1 it's the ion F⁻ at the chosen O's site, or within 2.5 Å of it. At −1, r²SCAN searched for a form that traps two further electrons on metals, of which one lies within 4.2 Å of that site or of the ion. Where there is none, or the level (+1/−1) lies over the conduction edge, it's a shallow donor as far as this search shows, and any such trap is at most metastable. Its starts had the ion at or beside its site, so that form and level are for an ion that has had no time to diffuse away. Parting into a neutral vacancy and a distant ion is often lower, and is estimated apart, where both were calculated. That adds the vacancy's formation energy to that of the added ion that is its cell's lowest in r²SCAN, with no interaction or barrier. Charge 0 wasn't searched, since all three traps of one electron that we tested gave it to the band in a larger cell. A hop moves the defect by over 1.5 Å, or changes which anions are bonded to each other. It keeps its charge all the way, and in r²SCAN has a barrier back of at least 0.15 eV. Ways on which the charge leaves for a band weren't aimed at, and don't count. A move of under 2.5 Å counts only if the ion both loses a metal and gains one. Changing places with an O was hardly searched. A hop may only cross the void that it's in, and leaving that can take several times as much, so the lowest doesn't show how mobile it is. Its hops were aimed at places between the film's atoms. Most leave its own site vacant, though an O may move in. Those by way of a second vacancy, which may be far lower, weren't searched. A hop's barrier is r²SCAN's highest saddle over the start, with no zero-point energy or correction for images. Where it has several, those within 0.1 eV of that one were tested too, and some lower ones, as where its prefactor is large. Its rate adds the waiting time over any of them that lengthens the wait by a quarter or more in some method. An untested one may still be the slowest. A rate is along that one way, and counts no time in any minimum but the start. A hop's end may fall further. A single hop may be undone, so these aren't the activation energies of diffusion. Climbing-image nudged elastic bands (NEBs) ran towards the likeliest neighbouring minima. A saddle was sought at each hump, and any that converged was relaxed down both sides, until saddles, or NEBs with no hump, joined the two ends, or a few rounds had run. The lowest hops found are given, with each sort of end in turn. Rates are from harmonic transition-state theory with quantum modes and no thermal expansion, times Skodje and Truhlar's tunnelling factor for a parabolic barrier. A prefactor is one saddle's rate divided by exp(−barrier/kT), so it includes the zero-point energy, which the barrier leaves out. Every method's rate has r²SCAN's prefactor, in which any other mode within 15 cm⁻¹ of zero counts as 15. The modes are the whole cell's, at the lower cutoff. Structures and charges are r²SCAN's. A way that was still unjoined after a few rounds of NEBs was dropped, unless those put it under every joined hop, in which case more were run. In, Ga and Zn count as bonded to O, F or N within 2.65, 2.35 and 2.5 Å, and to Cl within 0.35 more. Two anions are bonded within 2.1 Å, or 2.3 with Cl. A metal's count of O leaves out an added O₂. Its bond to O is broken or made if it passes that length by 0.15 Å on both sides.", "film's_making": "The film is modelled by 8 cubic, periodic and stoichiometric cells of 168 atoms, with no surface and no hydrogen of their own. A learned potential cooled each from a melt, at 10 K/ps from 1,900 to 700 K, in a swollen box that it then released, which left it less dense, with wider voids. r²SCAN relaxed the cells to zero pressure, though a cube keeps a shear stress of about 1 GPa, and aged them: it put a vacancy (neutral, and +2) or a proton at each O, or a hydride beside each metal atom, relaxed, undid that and relaxed again, and kept any form that was over 0.04 eV lower with no O–O or metal–metal bond. A wider search can still find lower ones. A sputtered or ALD film isn't made so, and its structure may differ.", "known_errors": "At 14 sites of seven such defects in two compositions, r²SCAN's search was repeated with about twice the starts and paths. Two, of F and Cl in an O's place, found lower starts and hadn't ended. Of the others' 14 lowest barriers, eight stayed within 0.05 eV, and six fell, by 3 to 23%, so a lower hop is often missed. Converged again in cells four times as large, in r²SCAN at the lower cutoff, 13 barriers moved by 0.06 eV (root mean square; 4% of their mean), and one of them by about 20%. Another, which moves 26 atoms, didn't converge there. At the same structures, 94 r²SCAN barriers, none of them O₂'s, differed in VASP by 0.05 eV (root mean square; 4% of their mean), and the oxide ion's by 9%. Against the RPA at the same structures, 131 barriers of F, Cl, N₂ and the oxide ion differed by 8% in r²SCAN, 4% in HSE06, 5% in DD-PBE0 and 14% in HISS (root mean squares, over their mean of 1.3 eV). These defects' prefactors weren't tested, and nor was the harmonic approximation.", "lab_check": "We know of no measured barrier or rate that is surely this defect's, so these values are unchecked.", "cell": {"atoms": "In24 Ga24 Zn24 O96", "side_Å": 13.65, "film's_density_g/cm³": 4.75}, "site": "cell 3, site 133 (Ga2Zn), an O that was chosen at random, apart from its cell's others", "charges": [{"charge": "+1", "start": {"it_is": "a fluoride ion", "its_anions": [{"atom": "F", "its_metals_(and_how_many_O_each_has)": "Ga at 1.95 Å (3 O), Ga at 1.95 Å (3 O), Zn at 2.27 Å (4 O)", "Bader_charge_e": -0.78}]}, "search": "18 relaxations at neighbouring places, 16 NEBs and 19 saddles, some of which may be the same", "hops": [{"hop": "F moves to another place", "its_move_Å": 3.53, "its_metals": {"kept": "Ga", "lost": "GaZn", "gained": "In"}, "from_its_site_at_the_start_and_the_end_Å": [0.1, 3.4], "an_O_ends_within_1_Å_of_where_it_was": true, "saddles_on_the_way": 4, "film's_change": {"furthest_move": "F by 3.53 Å", "move_over_0.5_Å": "1 F, 11 O, 4 In and 2 Zn", "bonds_broken": "5 In–O, 3 Ga–O and 2 Zn–O", "bonds_made": "5 In–O, 3 Ga–O and 2 Zn–O"}, "saddle": {"its_unstable_mode_moves_most": "O", "its_anions": [{"atom": "F", "its_metals_(and_how_many_O_each_has)": "Ga at 1.87 Å (3 O), Zn at 2.43 Å (4 O), In at 2.47 Å (5 O)", "Bader_charge_e": -0.8}], "moving_O's_metals": "Ga at 1.79 Å (4 O), Ga at 1.80 Å (3 O)", "atoms_within_3.5_Å_of_the_moving_O_xyz": "O 0.00 0.00 0.00; Ga 1.13 0.62 1.24; Ga -0.66 -1.67 0.11; O -1.40 -1.62 1.81; O 1.51 -0.75 2.46; O 2.68 1.32 0.57; O 0.49 2.32 1.94; O -1.69 -2.32 -1.24; In -2.62 0.06 1.80; O -3.19 0.19 -0.25; F 0.45 -3.18 0.25; Ga -1.13 3.01 1.28", "imaginary_wavenumber_cm⁻¹": 59}, "end": {"it_is": "a fluoride ion", "its_anions": [{"atom": "F", "its_metals_(and_how_many_O_each_has)": "Ga at 1.89 Å (3 O), In at 2.17 Å (5 O)", "Bader_charge_e": -0.79}]}, "end_over_the_start_eV": {"r²SCAN": 0.73, "HSE06": 0.9, "DD-PBE0": 0.81, "HISS": 0.76}, "barrier_eV": {"r²SCAN": 2.16, "HSE06": 2.12, "DD-PBE0": 2.13, "HISS": 2.13, "HSE06, relaxed": 2.12}, "barrier's_range_across_methods": {"eV": 0.04, "percent_of_their_mean": 2}, "zero-point_change_eV": 0.02, "other_saddles_that_slow_it": [{"over_r²SCAN's_highest_eV": {"r²SCAN": -0.11, "HSE06": -0.11, "DD-PBE0": -0.1, "HISS": -0.03}, "imaginary_wavenumber_cm⁻¹": 46, "zero-point_change_eV": -0.01, "prefactor_THz": {"100 °C": 12.0, "250 °C": 12.0, "400 °C": 12.0}}, {"over_r²SCAN's_highest_eV": {"r²SCAN": -0.12, "HSE06": -0.1, "DD-PBE0": -0.08, "HISS": -0.02}, "imaginary_wavenumber_cm⁻¹": 14, "zero-point_change_eV": 0.0, "prefactor_THz": {"100 °C": 4.0, "250 °C": 4.1, "400 °C": 4.1}}], "rates": {"100 °C": {"prefactor_THz": 4.9, "log10_of_the_rate_per_second": {"r²SCAN": -16.5, "HSE06": -15.9, "DD-PBE0": -16.1, "HISS": -16.4, "HSE06, relaxed": -15.9}, "range_in_decades": 0.5}, "250 °C": {"prefactor_THz": 5.9, "log10_of_the_rate_per_second": {"r²SCAN": -8.1, "HSE06": -7.7, "DD-PBE0": -7.9, "HISS": -8.1, "HSE06, relaxed": -7.7}, "range_in_decades": 0.4}, "400 °C": {"prefactor_THz": 6.4, "log10_of_the_rate_per_second": {"r²SCAN": -3.4, "HSE06": -3.2, "DD-PBE0": -3.3, "HISS": -3.6, "HSE06, relaxed": -3.2}, "range_in_decades": 0.4}}, "notes": ["At the end, relaxing in HSE06 led to another structure, with a move of 0.6 Å, so that has no value.", "Its rates count the other saddles given too, while the barrier and the prefactor beside them are those of r²SCAN's highest alone. A height over it is from single points at both saddles, as the search left them, with spin tested only at a narrow gap. Relaxed HSE06 takes HSE06's.", "Much of the cell rearranges on the way, so its barrier and prefactor may depend strongly on the cell's size."]}], "barriers_of_the_other_hops_that_were_found,_in_r²SCAN_at_the_lower_cutoff_eV": [2.28, 2.34, 2.36, 2.44, 2.6, 2.86]}], "note_on_the_runs": "A run of rough relaxations has up to four, with the time of all and the steps of the longest.", "run_times": ["rough r²SCAN relaxations of a search, in our DFT code, 5 runs (168 atoms): 470 to 1,849 s each on 4 vCPUs (AMD EPYC, Intel Xeon).", "rough r²SCAN bands, with their saddles and descents, in our DFT code, 16 runs (168 atoms): 181 to 6,783 s each on 4 vCPUs (AMD EPYC, Intel Xeon).", "r²SCAN saddle search and single point, in our DFT code (168 atoms): 810 s on 8 vCPUs (Intel Xeon).", "single points in HSE06, DD-PBE0, HISS, with the search for lower states, in our DFT code (168 atoms): 43 s on one H100.", "HSE06 saddle search and single point, in our DFT code (168 atoms): 42 s on one H100.", "r²SCAN relaxation and single point, in our DFT code (168 atoms): 889 s on 8 vCPUs (Intel Xeon).", "single points in HSE06, DD-PBE0, HISS, with the search for lower states, in our DFT code (168 atoms): 851 s on 16 vCPUs (AMD EPYC).", "HSE06 relaxation and single point, in our DFT code (168 atoms): 32 s on one H100.", "the whole cell's rough r²SCAN force constants, by finite differences, in our DFT code, 4 runs (168 atoms): 228 to 285 s each on one H100.", "single points in r²SCAN, HSE06, DD-PBE0, HISS, with the search for lower states, in our DFT code, 3 runs (168 atoms): 50 to 82 s each on one H100."]}